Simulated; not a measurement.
{"material": "I-42d AgInSe₂(110) on Pnma PbCl₂(101)", "family": "junctions of semiconductors and insulators", "design": {"substrate": "PbCl2", "film": "AgInSe2", "fit": 1}, "method": "One abrupt interface between two stoichiometric slabs in vacuum, at 0 K, with the film strained to the substrate. Indices are on the axes of each space group's standard setting. Each crystal was relaxed beforehand in r²SCAN+rVV10 in VASP. The learned potential PET-MAD ranked its faces and endings, and with D3 chose the arrangement, and but for magnetic metals and some other magnets set the film's thinning and inner displacements and each slab's far face, which DFT holds as they are. r²SCAN+rVV10 in our DFT code (PAW, 480 eV, dipole correction) relaxed up to 6 Å on each side of the interface, and the same atoms of each slab alone, for up to three pairs of endings. The values are those of the pair with the highest work of separation less the cost of its two cuts, which is the potential's less what the bare slabs gain in DFT. Band edges are those of the unstrained bulk crystals in HSE06, plus any spin–orbit shift, lined up by the atoms' potentials in each slab's middle, and followed to the interface along any field there. The spin–orbit shifts of PbCl₂ are HSE06's own, on that build. They're how far the whole zone's edges move, against the mean potential, when the coupling is turned on. The spin–orbit shifts of AgInSe₂ are from r²SCAN in VASP.", "check_against_measurements": {"summary": "The valence offsets were compared with published measurements on 103 pairs, whatever face was measured, and the conduction offsets on 40, many of them derived from measured gaps. They were 0.91 and 0.93 eV off (root mean square). Half of the valence offsets were within 0.38 eV, but 19 missed by over 1 eV, and the worst by 3.9 eV. Sorted afterwards, those with a face that is said to be made neutral by a partly filled plane, or with a warning of a field, did no better than predicting no change, and those with a gap of over 6 eV were about 1.2 eV off. The work and the dipole are unchecked. About a fifth of the library was added after this comparison: most of its magnets, ordered alloys and semimetals, every crystal of over 24 atoms, and those with Pr, Nd or a noble gas.", "properties": {"valence offset": {"bar": "missed, with a mean error in a change of 0.92 eV, against a bar of 0.35 and 1.76 for predicting no change", "least_change_taken_as_resolved": "0.95 eV"}, "conduction offset": {"bar": "missed, with a mean error in a change of 0.70 eV, against a bar of 0.35 and 1.42 for predicting no change", "least_change_taken_as_resolved": "0.95 eV"}}}, "known_limit": "Our DFT code often warns that a k-mesh, which is shifted off Γ, lacks the crystal's symmetry. For 107 bulk crystals with that warning, the HSE06 gaps were within 0.1 eV of VASP's. Its effect on the slabs is untested.", "warnings": ["Nothing tests how far the two crystals would react in time, or whether this interface could be grown. Other faces, endings or oxygen contents can give very different values."], "caution": "Some of these results are doubtful; see the notes after them.", "substrate": {"formula": "PbCl2", "space_group": "Pnma", "lattice_lengths_A": [7.567, 4.524, 9.055], "face": "(101)", "cells_in_the_ending": 1, "outer_planes_before_relaxing": "Cl, Pb at 0.6 Å, Cl at 0.9 Å, PbCl₂ at 1.6 Å", "on_the_relaxed_bare_face": "each element's outermost atom lies at a depth of 0.0 Å for Cl and 0.9 Å for Pb", "hse06_gap_eV": 4.14, "r2scan_rvv10_gap_without_spin_orbit_coupling_eV": 4.26, "spin_orbit_coupling_included": true, "bare_ionisation_energy_eV": 7.7, "bare_electron_affinity_eV": 3.56}, "film": {"formula": "AgInSe2", "space_group": "I-42d", "lattice_lengths_A": [6.128, 6.128, 11.779], "face": "(110)", "cells_in_the_ending": 1, "outer_planes_before_relaxing": "AgInSe₂, AgInSe₂ at 2.2 Å", "on_the_relaxed_bare_face": "each element's outermost atom lies at a depth of 0.0 Å for Se, 1.0 Å for In and 1.1 Å for Ag", "note": "The lattice lengths are the unstrained crystal's, and the bare levels the strained film's.", "hse06_gap_eV": 0.88, "r2scan_rvv10_gap_without_spin_orbit_coupling_eV": 0.36, "spin_orbit_coupling_included": true, "bare_ionisation_energy_eV": 5.9, "bare_electron_affinity_eV": 5.02}, "fit": "2 cells of AgInSe₂(110) on 2 of PbCl₂(101), with [1-10] along [010], in 106.8 Å² and 184 atoms; the film is strained by +4.4% and +0.2% in the plane and −1.8% along its normal", "values": {"valence_offset_eV": 2.33, "conduction_offset_eV": -0.92, "work_of_separation_J_per_m2": 0.49, "shortest_distance_across_A": 2.57, "interface_dipole_eV": 0.54, "alignment": "straddling (type I), with the lower conduction edge in AgInSe₂ and the higher valence edge in AgInSe₂"}, "standard_errors": {}, "definitions": {"valence_offset_eV": "The film's valence edge less the substrate's.", "conduction_offset_eV": "The film's conduction edge less the substrate's.", "work_of_separation_J_per_m2": "The energy to part the interface into two relaxed slabs, with the film still strained.", "shortest_distance_across_A": "The shortest distance between an atom of the substrate and one of the film.", "interface_dipole_eV": "How far joining raises the film's levels against the substrate's, from where a common vacuum level puts them."}, "search": ["the learned potential PET-MAD, with D3's dispersion, relaxed 32 placings, and has a work of separation of 0.47 J/m² for this one", "PbCl₂ ends, before relaxing and in one cell of its face, in Cl, Pb at 0.6 Å, Cl at 0.9 Å, PbCl₂ at 1.6 Å", "AgInSe₂ ends, before relaxing and in one cell of its face, in AgInSe₂, AgInSe₂ at 2.2 Å"], "other_endings": [], "bonding": "shortest distance across 2.57 Å (In–Cl, the film's atom first); contacts within 1.17 times their covalent radii and 0.7 Å of both atoms' shortest: In–Cl 1.9 per nm² at 2.57–2.71 Å, Ag–Cl 0.9 per nm² at 2.84 Å, Se–Pb 0.9 per nm² at 2.96 Å", "structure": {"cell_A": [[9.048, 0.0, 0.0], [0.0, 11.8, 0.0], [0.0, 0.0, 60.48]], "symbols": "Cl Pb Cl Cl Pb Cl Cl Pb Cl Cl Pb Cl Cl Pb Cl Cl Pb Cl Cl Pb Cl Cl Pb Cl Cl Pb Cl Cl Pb Cl Cl Pb Cl Cl Pb Cl Cl Pb Cl Cl Pb Cl Cl Pb Cl Cl Pb Cl Cl Pb Cl Cl Pb Cl Cl Pb Cl Cl Pb Cl Cl Pb Cl Cl Pb Cl Cl Pb Cl Cl Pb Cl Cl Pb Cl Cl Pb Cl Cl Pb Cl Cl Pb Cl Cl Pb Cl Cl Pb Cl Cl Pb Cl Cl Pb Cl Se Ag In Se Se Ag In Se Se Ag In Se Se Ag In Se Se Ag In Se Se Ag In Se Se Ag In Se Se Ag In Se Se Ag In Se Se Ag In Se Se Ag In Se Se Ag In Se Se Ag In Se Se Ag In Se Se Ag In Se Se Ag In Se Se Ag In Se Se Ag In Se Se Ag In Se Se Ag In Se Se Ag In Se Se Ag In Se", "substrate_atoms": 96, "positions_from_the_learned_potential_A": [[1.13, 4.4, 7.12], [3.37, 9.36, 7.98], [1.13, 11.04, 7.74], [3.39, 1.83, 8.75], [3.39, 4.56, 8.77], [1.13, 7.59, 8.9], [3.39, 10.05, 10.52], [1.12, 1.07, 10.49], [1.13, 3.83, 10.86], [3.39, 6.49, 11.37], [1.12, 8.14, 11.75], [3.39, 1.56, 12.29], [1.13, 10.92, 13.04], [3.39, 4.29, 13.61], [1.13, 6.06, 13.91], [3.39, 8.68, 14.48], [3.39, 11.53, 14.73], [1.13, 2.57, 14.73], [3.39, 5.04, 16.37], [1.13, 7.88, 16.37], [1.13, 10.73, 16.62], [3.39, 1.55, 17.19], [1.13, 3.32, 17.49], [3.39, 8.49, 18.06], [1.13, 6.07, 18.84], [3.39, 11.23, 19.41], [1.13, 1.21, 19.71], [3.39, 3.83, 20.29], [3.39, 6.68, 20.54], [1.13, 9.52, 20.54], [3.39, 0.18, 22.17], [1.13, 3.03, 22.18], [1.13, 5.87, 22.42], [3.39, 8.5, 23.0], [1.13, 10.27, 23.3], [3.39, 3.64, 23.87], [1.11, 1.21, 24.64], [3.41, 6.4, 25.18], [1.14, 8.14, 25.57], [3.4, 10.8, 26.19], [3.4, 1.8, 26.39], [1.1, 4.56, 26.41], [3.37, 7.08, 28.06], [1.04, 10.11, 28.03], [1.12, 1.04, 28.06], [3.39, 3.66, 29.42], [1.22, 5.41, 29.12], [3.38, 10.32, 29.95], [5.66, 4.4, 7.12], [7.9, 9.36, 7.98], [5.65, 11.04, 7.74], [7.91, 1.83, 8.75], [7.91, 4.56, 8.77], [5.65, 7.59, 8.9], [7.91, 10.05, 10.52], [5.65, 1.07, 10.49], [5.65, 3.83, 10.86], [7.91, 6.49, 11.37], [5.65, 8.14, 11.75], [7.91, 1.56, 12.29], [5.66, 10.92, 13.04], [7.92, 4.29, 13.61], [5.66, 6.06, 13.91], [7.92, 8.68, 14.48], [7.92, 11.53, 14.73], [5.66, 2.57, 14.73], [7.92, 5.04, 16.37], [5.66, 7.88, 16.37], [5.66, 10.73, 16.62], [7.92, 1.55, 17.19], [5.66, 3.32, 17.49], [7.92, 8.49, 18.06], [5.66, 6.07, 18.84], [7.92, 11.23, 19.41], [5.66, 1.21, 19.71], [7.92, 3.83, 20.29], [7.92, 6.68, 20.54], [5.66, 9.52, 20.54], [7.92, 0.18, 22.17], [5.66, 3.03, 22.18], [5.66, 5.87, 22.42], [7.92, 8.5, 23.0], [5.66, 10.27, 23.3], [7.92, 3.64, 23.87], [5.68, 1.2, 24.64], [7.91, 6.4, 25.28], [5.64, 8.14, 25.6], [7.92, 10.77, 26.18], [7.91, 1.89, 26.33], [5.69, 4.59, 26.35], [7.95, 7.11, 28.08], [5.76, 10.08, 28.14], [5.66, 1.01, 28.14], [7.92, 3.67, 29.6], [5.58, 5.45, 29.14], [7.96, 10.37, 29.82], [6.06, 7.24, 53.36], [4.01, 8.31, 52.24], [3.54, 2.39, 52.28], [1.36, 7.34, 52.81], [3.67, 4.48, 50.78], [1.37, 0.29, 50.98], [5.91, 11.66, 50.76], [3.6, 10.39, 50.73], [1.37, 7.33, 48.66], [3.61, 2.83, 48.67], [3.55, 8.79, 48.67], [5.79, 7.38, 48.62], [3.53, 10.29, 46.55], [5.83, 11.68, 46.52], [1.31, 11.7, 46.53], [3.61, 4.4, 46.5], [5.87, 7.34, 44.42], [3.57, 8.73, 44.39], [3.57, 2.85, 44.4], [1.27, 7.34, 44.38], [3.53, 4.39, 42.29], [1.31, 11.68, 42.27], [5.83, 11.7, 42.27], [3.61, 10.3, 42.25], [1.35, 7.34, 40.17], [3.57, 2.83, 40.14], [3.57, 8.75, 40.15], [5.79, 7.34, 40.12], [3.53, 10.29, 38.04], [5.83, 11.68, 38.02], [1.31, 11.7, 38.02], [3.61, 4.4, 38.0], [5.88, 7.31, 35.88], [3.53, 8.57, 36.0], [3.58, 2.89, 35.87], [1.2, 7.29, 35.83], [3.56, 4.46, 33.76], [1.39, 0.16, 33.83], [5.76, 11.66, 33.82], [3.53, 10.27, 33.92], [1.29, 7.33, 31.63], [7.97, 8.56, 32.02], [3.54, 8.68, 31.91], [5.69, 7.39, 31.37], [1.54, 1.34, 53.36], [8.53, 2.41, 52.24], [8.07, 8.29, 52.28], [5.89, 1.44, 52.81], [8.19, 10.38, 50.78], [5.9, 6.19, 50.98], [1.38, 5.76, 50.76], [8.12, 4.49, 50.73], [5.9, 1.43, 48.66], [8.13, 8.73, 48.67], [8.08, 2.89, 48.67], [1.27, 1.48, 48.62], [8.05, 4.39, 46.55], [1.31, 5.78, 46.52], [5.83, 5.8, 46.53], [8.13, 10.3, 46.5], [1.35, 1.44, 44.42], [8.09, 2.83, 44.39], [8.09, 8.75, 44.4], [5.79, 1.44, 44.38], [8.05, 10.29, 42.29], [5.83, 5.78, 42.27], [1.31, 5.8, 42.27], [8.13, 4.4, 42.25], [5.87, 1.44, 40.17], [8.09, 8.73, 40.14], [8.09, 2.85, 40.15], [1.27, 1.44, 40.12], [8.05, 4.39, 38.04], [1.31, 5.78, 38.02], [5.83, 5.8, 38.02], [8.13, 10.3, 38.0], [1.31, 1.57, 36.01], [8.0, 2.93, 35.81], [8.07, 8.77, 35.89], [5.76, 1.45, 35.9], [8.07, 10.39, 33.88], [5.86, 5.96, 33.58], [1.25, 5.71, 33.75], [8.06, 4.39, 33.58], [5.73, 1.32, 31.72], [3.22, 2.38, 32.2], [8.1, 2.34, 31.92], [1.16, 1.06, 31.44]], "relaxed_positions_A": [[1.13, 4.4, 7.12], [3.37, 9.36, 7.98], [1.13, 11.04, 7.74], [3.39, 1.83, 8.75], [3.39, 4.56, 8.77], [1.13, 7.59, 8.9], [3.39, 10.05, 10.52], [1.12, 1.07, 10.49], [1.13, 3.83, 10.86], [3.39, 6.49, 11.37], [1.12, 8.14, 11.75], [3.39, 1.56, 12.29], [1.13, 10.92, 13.04], [3.39, 4.29, 13.61], [1.13, 6.06, 13.91], [3.39, 8.68, 14.48], [3.39, 11.53, 14.73], [1.13, 2.57, 14.73], [3.39, 5.04, 16.37], [1.13, 7.88, 16.37], [1.13, 10.73, 16.62], [3.39, 1.55, 17.19], [1.13, 3.32, 17.49], [3.39, 8.49, 18.06], [1.13, 6.07, 18.84], [3.39, 11.23, 19.41], [1.13, 1.21, 19.71], [3.39, 3.83, 20.29], [3.39, 6.68, 20.54], [1.13, 9.52, 20.54], [3.39, 0.18, 22.17], [1.13, 3.03, 22.18], [1.13, 5.87, 22.42], [3.39, 8.5, 23.0], [1.13, 10.27, 23.3], [3.39, 3.64, 23.87], [1.11, 1.21, 24.62], [3.41, 6.39, 25.21], [1.15, 8.15, 25.57], [3.4, 10.81, 26.16], [3.41, 1.81, 26.41], [1.1, 4.57, 26.4], [3.37, 7.1, 28.06], [1.04, 10.1, 28.02], [1.12, 1.03, 28.03], [3.4, 3.65, 29.35], [1.22, 5.41, 29.13], [3.38, 10.34, 29.93], [5.66, 4.4, 7.12], [7.9, 9.36, 7.98], [5.65, 11.04, 7.74], [7.91, 1.83, 8.75], [7.91, 4.56, 8.77], [5.65, 7.59, 8.9], [7.91, 10.05, 10.52], [5.65, 1.07, 10.49], [5.65, 3.83, 10.86], [7.91, 6.49, 11.37], [5.65, 8.14, 11.75], [7.91, 1.56, 12.29], [5.66, 10.92, 13.04], [7.92, 4.29, 13.61], [5.66, 6.06, 13.91], [7.92, 8.68, 14.48], [7.92, 11.53, 14.73], [5.66, 2.57, 14.73], [7.92, 5.04, 16.37], [5.66, 7.88, 16.37], [5.66, 10.73, 16.62], [7.92, 1.55, 17.19], [5.66, 3.32, 17.49], [7.92, 8.49, 18.06], [5.66, 6.07, 18.84], [7.92, 11.23, 19.41], [5.66, 1.21, 19.71], [7.92, 3.83, 20.29], [7.92, 6.68, 20.54], [5.66, 9.52, 20.54], [7.92, 0.18, 22.17], [5.66, 3.03, 22.18], [5.66, 5.87, 22.42], [7.92, 8.5, 23.0], [5.66, 10.27, 23.3], [7.92, 3.64, 23.87], [5.67, 1.2, 24.63], [7.91, 6.39, 25.29], [5.64, 8.14, 25.59], [7.91, 10.78, 26.15], [7.91, 1.87, 26.33], [5.69, 4.59, 26.33], [7.95, 7.11, 28.06], [5.76, 10.06, 28.11], [5.66, 1.01, 28.12], [7.92, 3.66, 29.56], [5.59, 5.46, 29.14], [7.94, 10.4, 29.79], [6.05, 7.24, 53.34], [4.0, 8.31, 52.22], [3.53, 2.39, 52.26], [1.35, 7.34, 52.79], [3.65, 4.48, 50.76], [1.36, 0.29, 50.96], [5.89, 11.66, 50.74], [3.58, 10.39, 50.71], [1.36, 7.33, 48.64], [3.59, 2.83, 48.65], [3.54, 8.79, 48.65], [5.78, 7.38, 48.61], [3.51, 10.29, 46.53], [5.82, 11.68, 46.51], [1.3, 11.71, 46.51], [3.6, 4.4, 46.49], [5.86, 7.35, 44.4], [3.56, 8.73, 44.38], [3.56, 2.85, 44.38], [1.25, 7.35, 44.36], [3.51, 4.39, 42.28], [1.29, 11.68, 42.25], [5.82, 11.71, 42.25], [3.6, 10.3, 42.23], [1.33, 7.35, 40.15], [3.56, 2.83, 40.12], [3.56, 8.75, 40.13], [5.78, 7.35, 40.11], [3.51, 10.29, 38.02], [5.82, 11.68, 38.0], [1.3, 11.71, 38.0], [3.6, 4.4, 37.98], [5.87, 7.29, 35.85], [3.54, 8.57, 36.0], [3.56, 2.89, 35.86], [1.2, 7.3, 35.82], [3.53, 4.45, 33.74], [1.41, 0.13, 33.77], [5.77, 11.67, 33.79], [3.54, 10.26, 33.91], [1.3, 7.34, 31.6], [7.98, 8.59, 31.98], [3.54, 8.69, 31.88], [5.7, 7.41, 31.35], [1.52, 1.34, 53.34], [8.52, 2.41, 52.22], [8.05, 8.29, 52.26], [5.87, 1.44, 52.79], [8.18, 10.38, 50.76], [5.88, 6.19, 50.96], [1.37, 5.76, 50.74], [8.11, 4.49, 50.71], [5.88, 1.43, 48.64], [8.12, 8.73, 48.65], [8.06, 2.89, 48.65], [1.25, 1.48, 48.61], [8.04, 4.39, 46.53], [1.29, 5.78, 46.51], [5.82, 5.8, 46.51], [8.12, 10.3, 46.49], [1.33, 1.45, 44.4], [8.08, 2.83, 44.38], [8.08, 8.75, 44.38], [5.78, 1.45, 44.36], [8.04, 10.29, 42.28], [5.82, 5.78, 42.25], [1.3, 5.8, 42.25], [8.12, 4.4, 42.23], [5.86, 1.45, 40.15], [8.08, 8.73, 40.12], [8.08, 2.85, 40.13], [1.25, 1.45, 40.11], [8.04, 4.39, 38.02], [1.29, 5.78, 38.0], [5.82, 5.8, 38.0], [8.12, 10.3, 37.98], [1.31, 1.55, 35.96], [8.0, 2.92, 35.8], [8.05, 8.76, 35.88], [5.76, 1.46, 35.88], [8.07, 10.39, 33.86], [5.82, 5.92, 33.54], [1.24, 5.74, 33.74], [8.05, 4.4, 33.58], [5.73, 1.34, 31.69], [3.25, 2.36, 32.17], [8.1, 2.36, 31.92], [1.16, 1.09, 31.41]], "largest_force_eV_per_A": 0.039}, "notes_on_the_results": {"warnings": ["The comparison with measurements had no search of the whole zone, and took every spin–orbit shift from r²SCAN, so it doesn't test how the edges of PbCl₂ are found here."]}, "run_times": ["structure search with the learned potential PET-MAD and D3 (184 atoms): 548 s on 16 vCPUs (AMD EPYC).", "r²SCAN+rVV10 potentials and edges of a bulk crystal in our DFT code, 2 runs (8 to 12 atoms): 6 to 7 s each on 16 vCPUs (AMD EPYC).", "HSE06 band edges of a bulk crystal in our DFT code, 2 runs (8 to 12 atoms): 9 to 14 s each on 16 vCPUs (AMD EPYC).", "r²SCAN+rVV10 relaxation of a slab in our DFT code, 3 runs (88 to 184 atoms): 43 to 322 s each on 16 vCPUs (AMD EPYC, Intel Xeon).", "r²SCAN+rVV10 single point of a slab in our DFT code (184 atoms): 151 s on 60 vCPUs (AMD EPYC).", "r²SCAN+rVV10 single point of a slab in our DFT code, 2 runs (88 to 96 atoms): 63 to 239 s each on 16 vCPUs (Intel Xeon).", "HSE06 band edges of PbCl₂, at listed points and over the zone, in our DFT code (12 atoms): 16 s on 16 vCPUs (AMD EPYC).", "HSE06 band edges of PbCl₂ over the zone, without and with spin–orbit coupling, each started from r²SCAN, in our DFT code (12 atoms): 79 s on 16 vCPUs (Intel Xeon).", "HSE06 band edges of AgInSe₂, at listed points and over the zone, in our DFT code (8 atoms): 24 s on 16 vCPUs (AMD EPYC)."]}